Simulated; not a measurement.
{"material": "C2/m GaTe(20-1) on R-3m RbLuS₂(10-14)", "family": "junctions of semiconductors and insulators", "design": {"substrate": "RbLuS2", "film": "GaTe", "fit": 1}, "method": "One abrupt interface between two stoichiometric slabs in vacuum, at 0 K, with the film strained to the substrate. Indices are on the axes of each space group's standard setting. Each crystal was relaxed beforehand in r²SCAN+rVV10 in VASP. The learned potential PET-MAD ranked its faces and endings, and with D3 chose the arrangement, and but for magnetic metals and some other magnets set the film's thinning and inner displacements and each slab's far face, which DFT holds as they are. r²SCAN+rVV10 in our DFT code (PAW, 480 eV, dipole correction) relaxed up to 6 Å on each side of the interface, and the same atoms of each slab alone, for up to three pairs of endings. The values are those of the pair with the highest work of separation less the cost of its two cuts, which is the potential's less what the bare slabs gain in DFT. Band edges are those of the unstrained bulk crystals in HSE06, plus any spin–orbit shift from r²SCAN in VASP, lined up by the atoms' potentials in each slab's middle, and followed to the interface along any field there.", "check_against_measurements": {"summary": "The valence offsets were compared with published measurements on 103 pairs, whatever face was measured, and the conduction offsets on 40, many of them derived from measured gaps. They were 0.91 and 0.93 eV off (root mean square). Half of the valence offsets were within 0.38 eV, but 19 missed by over 1 eV, and the worst by 3.9 eV. Sorted afterwards, those with a face that is said to be made neutral by a partly filled plane, or with a warning of a field, did no better than predicting no change, and those with a gap of over 6 eV were about 1.2 eV off. The work and the dipole are unchecked. About a fifth of the library was added after this comparison: most of its magnets, ordered alloys and semimetals, every crystal of over 24 atoms, and those with Pr, Nd or a noble gas.", "properties": {"valence offset": {"bar": "missed, with a mean error in a change of 0.92 eV, against a bar of 0.35 and 1.76 for predicting no change", "least_change_taken_as_resolved": "0.95 eV"}, "conduction offset": {"bar": "missed, with a mean error in a change of 0.70 eV, against a bar of 0.35 and 1.42 for predicting no change", "least_change_taken_as_resolved": "0.95 eV"}}}, "known_limit": "Where our DFT code holds a lanthanide's 4f shell in the core, it uses pslibrary's PAW files with an added f projector. That projector was set by agreement with VASP, so a repeat in VASP isn't wholly independent. Our DFT code often warns that a k-mesh, which is shifted off Γ, lacks the crystal's symmetry. For 107 bulk crystals with that warning, the HSE06 gaps were within 0.1 eV of VASP's. Its effect on the slabs is untested.", "warnings": ["The 4f electrons of Lu are held in the core, as for a trivalent atom, by pslibrary's PAW files with an added f projector that was set by agreement with VASP.", "Nothing tests how far the two crystals would react in time, or whether this interface could be grown. Other faces, endings or oxygen contents can give very different values."], "substrate": {"formula": "RbLuS2", "space_group": "R-3m", "lattice_lengths_A": [3.949, 3.949, 22.801], "face": "(10-14)", "cells_in_the_ending": 1, "outer_planes_before_relaxing": "RbLuS, S at 0.5 Å, RbLuS at 3.1 Å", "on_the_relaxed_bare_face": "each element's outermost atom lies at a depth of 0.0 Å for Rb, 0.1 Å for S and 0.6 Å for Lu", "hse06_gap_eV": 3.23, "r2scan_rvv10_gap_without_spin_orbit_coupling_eV": 2.69, "spin_orbit_coupling_included": true, "bare_ionisation_energy_eV": 5.09, "bare_electron_affinity_eV": 1.85}, "film": {"formula": "GaTe", "space_group": "C2/m", "lattice_lengths_A": [17.613, 4.071, 10.493], "face": "(20-1)", "cells_in_the_ending": 1, "outer_planes_before_relaxing": "Te, Te₂ at 0.8 Å, Ga₂ at 1.5 Å, Ga at 2.4 Å", "on_the_relaxed_bare_face": "each element's outermost atom lies at a depth of 0.0 Å for Te and 1.4 Å for Ga", "note": "The lattice lengths are the unstrained crystal's, and the bare levels the strained film's.", "hse06_gap_eV": 1.65, "r2scan_rvv10_gap_without_spin_orbit_coupling_eV": 1.33, "spin_orbit_coupling_included": true, "bare_ionisation_energy_eV": 5.0, "bare_electron_affinity_eV": 3.35}, "fit": "3 cells of GaTe(20-1) on 4 of RbLuS₂(10-14), with [010] along [4-40-1], in 140.0 Å² and 220 atoms; the film is strained by +1.3% and −4.4% in the plane and +1.9% along its normal", "values": {"valence_offset_eV": 0.18, "conduction_offset_eV": -1.4, "work_of_separation_J_per_m2": 0.26, "shortest_distance_across_A": 3.32, "interface_dipole_eV": 0.1, "alignment": "straddling (type I), with the lower conduction edge in GaTe and the higher valence edge in GaTe"}, "standard_errors": {}, "definitions": {"valence_offset_eV": "The film's valence edge less the substrate's.", "conduction_offset_eV": "The film's conduction edge less the substrate's.", "work_of_separation_J_per_m2": "The energy to part the interface into two relaxed slabs, with the film still strained.", "shortest_distance_across_A": "The shortest distance between an atom of the substrate and one of the film.", "interface_dipole_eV": "How far joining raises the film's levels against the substrate's, from where a common vacuum level puts them."}, "search": ["the learned potential PET-MAD, with D3's dispersion, relaxed 32 placings, and has a work of separation of 0.26 J/m² for this one", "RbLuS₂ ends, before relaxing and in one cell of its face, in RbLuS, S at 0.5 Å, RbLuS at 3.1 Å", "GaTe ends, before relaxing and in one cell of its face, in Te, Te₂ at 0.8 Å, Ga₂ at 1.5 Å, Ga at 2.4 Å"], "other_endings": [], "bonding": "shortest distance across 3.32 Å (Te–Lu, the film's atom first); contacts within 1.17 times their covalent radii and 0.7 Å of both atoms' shortest: Te–Lu 0.7 per nm² at 3.32 Å, Te–Rb 4.3 per nm² at 3.62–4.03 Å", "structure": {"cell_A": [[7.897, 8.863, 0.0], [-7.897, 8.863, 0.0], [0.0, 0.0, 56.0]], "symbols": "S Rb Lu S S Rb Lu S S Rb Lu S S Rb Lu S S Rb Lu S S Rb Lu S S Rb Lu S S Rb Lu S S Rb Lu S S Rb Lu S S Rb Lu S S Rb Lu S S Rb Lu S S Rb Lu S S Rb Lu S S Rb Lu S S Rb Lu S S Rb Lu S S Rb Lu S S Rb Lu S S Rb Lu S S Rb Lu S S Rb Lu S S Rb Lu S S Rb Lu S S Rb Lu S S Rb Lu S S Rb Lu S Te Te Te Ga Ga Ga Ga Ga Ga Te Te Te Te Te Te Ga Ga Ga Ga Ga Ga Te Te Te Te Te Te Ga Ga Ga Ga Ga Ga Te Te Te Te Te Te Ga Ga Ga Ga Ga Ga Te Te Te Te Te Te Ga Ga Ga Ga Ga Ga Te Te Te Te Te Te Ga Ga Ga Ga Ga Ga Te Te Te Te Te Te Ga Ga Ga Ga Ga Ga Te Te Te Te Te Te Ga Ga Ga Ga Ga Ga Te Te Te Te Te Te Ga Ga Ga Ga Ga Ga Te Te Te", "substrate_atoms": 112, "positions_from_the_learned_potential_A": [[-1.97, 9.76, 7.18], [0.01, 15.93, 7.12], [0.0, 11.44, 7.65], [-1.97, 13.32, 7.62], [0.0, 11.52, 10.22], [-1.97, 8.88, 10.31], [-1.97, 13.39, 10.32], [3.95, 6.33, 10.54], [-1.97, 13.3, 13.04], [-0.0, 10.69, 13.27], [-0.0, 15.12, 13.27], [5.92, 8.08, 13.51], [-0.0, 15.06, 15.97], [-1.97, 12.45, 16.2], [5.92, 8.02, 16.2], [-3.95, 9.84, 16.44], [5.92, 7.95, 18.9], [0.0, 14.21, 19.14], [0.0, 9.78, 19.14], [-1.97, 11.6, 19.37], [-0.01, 9.69, 21.86], [5.92, 7.12, 22.06], [-1.98, 11.48, 22.1], [3.95, 4.5, 22.19], [-1.99, 11.53, 24.79], [-3.99, 8.94, 25.48], [3.94, 4.56, 24.8], [-1.97, 15.09, 25.12], [-5.92, 9.76, 7.18], [3.96, 7.06, 7.12], [-3.95, 11.44, 7.65], [1.98, 4.45, 7.62], [-3.95, 11.52, 10.22], [-5.92, 8.88, 10.31], [1.97, 4.53, 10.32], [0.0, 6.33, 10.54], [1.97, 4.44, 13.04], [-3.95, 10.69, 13.27], [3.95, 6.26, 13.27], [1.97, 8.08, 13.51], [3.95, 6.19, 15.97], [1.97, 3.59, 16.2], [1.97, 8.02, 16.2], [0.0, 0.98, 16.44], [1.97, 7.95, 18.9], [3.95, 5.34, 19.14], [-3.95, 9.78, 19.14], [1.97, 2.74, 19.37], [-3.96, 9.7, 21.86], [1.98, 7.15, 22.13], [1.98, 2.65, 22.07], [-0.01, 4.52, 22.19], [1.96, 2.72, 24.72], [0.03, 0.08, 25.07], [-0.02, 4.58, 24.76], [1.95, 6.26, 25.23], [1.98, 9.76, 7.18], [-3.94, 7.06, 7.12], [3.95, 11.44, 7.65], [1.98, 13.32, 7.62], [3.95, 11.52, 10.22], [1.98, 8.88, 10.31], [1.97, 13.39, 10.32], [0.0, 15.2, 10.54], [1.97, 13.3, 13.04], [3.95, 10.69, 13.27], [-3.95, 6.26, 13.27], [-5.92, 8.08, 13.51], [-3.95, 6.19, 15.97], [1.97, 12.45, 16.2], [-5.92, 8.02, 16.2], [0.0, 9.84, 16.44], [-5.92, 7.95, 18.9], [-3.95, 5.34, 19.14], [3.95, 9.78, 19.14], [1.97, 11.6, 19.37], [3.96, 9.69, 21.86], [-5.91, 7.13, 22.12], [1.97, 11.47, 22.09], [0.0, 13.35, 22.21], [1.98, 11.52, 24.78], [-0.03, 8.95, 25.64], [0.0, 13.38, 24.79], [1.95, 15.07, 25.23], [5.93, 9.76, 7.18], [0.01, 7.06, 7.12], [0.0, 2.58, 7.65], [-1.97, 4.45, 7.62], [0.0, 2.66, 10.22], [5.93, 8.88, 10.31], [-1.97, 4.53, 10.32], [-3.95, 6.33, 10.54], [-1.97, 4.44, 13.04], [-0.0, 1.83, 13.27], [-0.0, 6.26, 13.27], [-1.97, 8.08, 13.51], [-0.0, 6.19, 15.97], [-1.97, 3.59, 16.2], [-1.97, 8.02, 16.2], [3.95, 9.84, 16.44], [-1.97, 7.95, 18.9], [-0.0, 5.34, 19.14], [-0.0, 0.91, 19.14], [-1.97, 2.74, 19.37], [0.0, 0.83, 21.84], [-1.99, 7.16, 22.15], [-1.98, 2.64, 22.08], [-3.96, 4.5, 22.21], [-1.96, 2.69, 24.76], [3.97, 8.97, 25.38], [-3.96, 4.53, 24.79], [-2.01, 6.24, 25.25], [-3.79, 8.61, 48.88], [-2.28, 4.76, 48.18], [2.62, 3.56, 48.04], [-1.64, 9.36, 47.52], [-5.41, 9.91, 47.23], [-0.49, 5.83, 46.52], [1.37, 4.45, 45.83], [-1.58, 9.26, 45.11], [-5.35, 9.78, 44.81], [-1.71, 6.75, 44.32], [0.54, 2.54, 44.17], [-3.19, 10.53, 43.45], [-1.58, 4.26, 41.2], [2.58, 3.38, 40.5], [-3.06, 8.04, 40.33], [0.58, 5.0, 39.85], [-0.56, 8.49, 39.53], [-6.16, 10.36, 38.83], [-4.3, 8.98, 38.15], [0.64, 4.94, 37.44], [-0.5, 8.43, 37.11], [0.51, 2.44, 36.63], [-2.51, 10.05, 36.48], [-0.97, 6.21, 35.76], [-4.63, 11.77, 33.52], [-3.09, 7.93, 32.81], [-0.88, 3.79, 32.71], [-5.1, 9.56, 32.17], [1.63, 4.19, 31.91], [-1.3, 8.99, 31.16], [-2.1, 4.68, 30.47], [-5.05, 9.4, 29.77], [1.68, 4.09, 29.5], [-2.54, 9.87, 28.93], [-0.3, 5.71, 28.79], [1.19, 1.87, 28.19], [1.47, 14.52, 48.88], [2.99, 10.67, 48.18], [-0.01, 0.61, 48.04], [-4.27, 6.4, 47.52], [-0.15, 15.82, 47.23], [4.78, 11.74, 46.52], [-1.27, 1.49, 45.83], [-4.21, 6.3, 45.11], [-0.08, 15.69, 44.81], [3.55, 12.66, 44.32], [5.8, 8.45, 44.17], [-5.82, 7.57, 43.45], [3.68, 10.17, 41.2], [-0.05, 0.43, 40.5], [2.2, 13.95, 40.33], [5.84, 10.91, 39.85], [-3.19, 5.54, 39.53], [-0.9, 16.27, 38.83], [0.97, 14.89, 38.15], [5.91, 10.85, 37.44], [-3.13, 5.47, 37.11], [5.77, 8.34, 36.63], [-5.14, 7.09, 36.48], [4.3, 12.12, 35.76], [-7.26, 8.81, 33.52], [2.17, 13.84, 32.81], [4.37, 9.66, 32.7], [0.16, 15.47, 32.15], [-1.02, 1.28, 31.96], [-3.95, 6.06, 31.15], [3.19, 10.6, 30.47], [0.26, 15.33, 29.74], [-0.96, 1.14, 29.58], [-5.16, 6.91, 28.91], [4.97, 11.65, 28.8], [6.48, 7.83, 28.19], [-1.16, 11.57, 48.88], [0.36, 7.72, 48.18], [5.26, 6.51, 48.04], [1.0, 12.31, 47.52], [-2.78, 12.87, 47.23], [2.15, 8.79, 46.52], [4.0, 7.4, 45.83], [1.06, 12.21, 45.11], [-2.72, 12.74, 44.81], [0.92, 9.7, 44.32], [3.17, 5.5, 44.17], [-0.55, 13.48, 43.45], [1.05, 7.22, 41.2], [5.22, 6.34, 40.5], [-0.43, 10.99, 40.33], [3.21, 7.96, 39.85], [2.07, 11.44, 39.53], [-3.53, 13.31, 38.83], [-1.67, 11.94, 38.15], [3.27, 7.89, 37.44], [2.14, 11.38, 37.11], [3.14, 5.39, 36.63], [0.12, 13.0, 36.48], [1.67, 9.17, 35.76], [-2.0, 14.72, 33.52], [-0.46, 10.89, 32.81], [1.77, 6.7, 32.69], [-2.47, 12.51, 32.14], [4.27, 7.14, 31.89], [1.31, 11.96, 31.14], [0.53, 7.58, 30.47], [-2.38, 12.39, 29.72], [4.32, 7.02, 29.47], [0.09, 12.84, 28.87], [2.33, 8.69, 28.83], [3.84, 4.8, 28.13]], "relaxed_positions_A": [[-1.97, 9.76, 7.18], [0.01, 15.93, 7.12], [0.0, 11.44, 7.65], [-1.97, 13.32, 7.62], [0.0, 11.52, 10.22], [-1.97, 8.88, 10.31], [-1.97, 13.39, 10.32], [3.95, 6.33, 10.54], [-1.97, 13.3, 13.04], [0.0, 10.69, 13.27], [0.0, 15.12, 13.27], [5.92, 8.08, 13.51], [0.0, 15.06, 15.97], [-1.97, 12.45, 16.2], [5.92, 8.02, 16.2], [-3.95, 9.84, 16.44], [5.92, 7.95, 18.9], [0.0, 14.21, 19.14], [0.0, 9.78, 19.14], [-1.97, 11.6, 19.37], [-0.01, 9.72, 21.86], [5.92, 7.14, 22.05], [-1.98, 11.5, 22.08], [3.95, 4.5, 22.19], [-1.99, 11.55, 24.8], [-3.98, 8.95, 25.41], [3.94, 4.55, 24.77], [-1.97, 15.09, 25.14], [-5.92, 9.76, 7.18], [3.96, 7.06, 7.12], [-3.95, 11.44, 7.65], [1.98, 4.45, 7.62], [-3.95, 11.52, 10.22], [-5.92, 8.88, 10.31], [1.97, 4.53, 10.32], [0.0, 6.33, 10.54], [1.97, 4.44, 13.04], [-3.95, 10.69, 13.27], [3.95, 6.26, 13.27], [1.97, 8.08, 13.51], [3.95, 6.19, 15.97], [1.97, 3.59, 16.2], [1.97, 8.02, 16.2], [0.0, 0.98, 16.44], [1.97, 7.95, 18.9], [3.95, 5.34, 19.14], [-3.95, 9.78, 19.14], [1.97, 2.74, 19.37], [-3.96, 9.72, 21.86], [1.97, 7.17, 22.12], [1.98, 2.66, 22.05], [-0.01, 4.52, 22.2], [1.97, 2.73, 24.72], [0.03, 0.09, 25.04], [-0.02, 4.57, 24.76], [1.95, 6.25, 25.27], [1.98, 9.76, 7.18], [-3.94, 7.06, 7.12], [3.95, 11.44, 7.65], [1.98, 13.32, 7.62], [3.95, 11.52, 10.22], [1.98, 8.88, 10.31], [1.97, 13.39, 10.32], [0.0, 15.2, 10.54], [1.97, 13.3, 13.04], [3.95, 10.69, 13.27], [-3.95, 6.26, 13.27], [-5.92, 8.08, 13.51], [-3.95, 6.19, 15.97], [1.97, 12.45, 16.2], [-5.92, 8.02, 16.2], [0.0, 9.84, 16.44], [-5.92, 7.95, 18.9], [-3.95, 5.34, 19.14], [3.95, 9.78, 19.14], [1.97, 11.6, 19.37], [3.96, 9.71, 21.86], [-5.92, 7.14, 22.1], [1.97, 11.49, 22.08], [0.0, 13.35, 22.21], [1.97, 11.54, 24.78], [-0.03, 8.97, 25.56], [-0.0, 13.38, 24.78], [1.95, 15.08, 25.26], [5.93, 9.76, 7.18], [0.01, 7.06, 7.12], [0.0, 2.58, 7.65], [-1.97, 4.45, 7.62], [0.0, 2.66, 10.22], [5.93, 8.88, 10.31], [-1.97, 4.53, 10.32], [-3.95, 6.33, 10.54], [-1.97, 4.44, 13.04], [0.0, 1.83, 13.27], [0.0, 6.26, 13.27], [-1.97, 8.08, 13.51], [0.0, 6.19, 15.97], [-1.97, 3.59, 16.2], [-1.97, 8.02, 16.2], [3.95, 9.84, 16.44], [-1.97, 7.95, 18.9], [0.0, 5.34, 19.14], [0.0, 0.91, 19.14], [-1.97, 2.74, 19.37], [-0.0, 0.86, 21.84], [-1.98, 7.17, 22.13], [-1.98, 2.65, 22.07], [-3.96, 4.5, 22.22], [-1.96, 2.7, 24.77], [3.96, 8.97, 25.31], [-3.96, 4.54, 24.78], [-2.01, 6.23, 25.26], [-3.78, 8.6, 48.87], [-2.27, 4.75, 48.17], [2.63, 3.55, 48.03], [-1.63, 9.35, 47.51], [-5.4, 9.9, 47.22], [-0.48, 5.82, 46.51], [1.38, 4.43, 45.82], [-1.57, 9.24, 45.1], [-5.34, 9.77, 44.81], [-1.7, 6.74, 44.31], [0.55, 2.53, 44.16], [-3.18, 10.52, 43.44], [-1.57, 4.25, 41.19], [2.59, 3.37, 40.49], [-3.05, 8.03, 40.33], [0.59, 4.99, 39.84], [-0.55, 8.48, 39.52], [-6.15, 10.35, 38.82], [-4.29, 8.97, 38.14], [0.65, 4.93, 37.43], [-0.49, 8.41, 37.11], [0.52, 2.42, 36.62], [-2.5, 10.04, 36.47], [-0.95, 6.2, 35.76], [-4.62, 11.75, 33.51], [-3.08, 7.92, 32.81], [-0.86, 3.77, 32.69], [-5.09, 9.55, 32.17], [1.64, 4.16, 31.88], [-1.3, 8.98, 31.15], [-2.07, 4.68, 30.46], [-5.05, 9.41, 29.76], [1.69, 4.09, 29.46], [-2.55, 9.88, 28.95], [-0.3, 5.71, 28.76], [1.18, 1.85, 28.17], [1.48, 14.51, 48.87], [3.0, 10.66, 48.17], [0.0, 0.59, 48.03], [-4.26, 6.39, 47.51], [-0.14, 15.81, 47.22], [4.79, 11.73, 46.51], [-1.26, 1.48, 45.82], [-4.2, 6.29, 45.1], [-0.07, 15.68, 44.81], [3.56, 12.64, 44.31], [5.81, 8.44, 44.16], [-5.81, 7.56, 43.44], [3.69, 10.16, 41.19], [-0.04, 0.42, 40.49], [2.22, 13.94, 40.33], [5.85, 10.9, 39.84], [-3.18, 5.52, 39.52], [-0.89, 16.26, 38.82], [0.98, 14.88, 38.14], [5.92, 10.84, 37.43], [-3.12, 5.46, 37.11], [5.78, 8.33, 36.62], [-5.13, 7.08, 36.47], [4.31, 12.11, 35.76], [-7.25, 8.8, 33.51], [2.18, 13.83, 32.81], [4.38, 9.62, 32.68], [0.17, 15.46, 32.15], [-1.01, 1.26, 31.95], [-3.94, 6.05, 31.13], [3.2, 10.58, 30.47], [0.25, 15.34, 29.72], [-0.96, 1.13, 29.56], [-5.16, 6.91, 28.9], [4.97, 11.64, 28.81], [6.49, 7.82, 28.16], [-1.15, 11.56, 48.87], [0.37, 7.71, 48.17], [5.27, 6.5, 48.03], [1.01, 12.3, 47.51], [-2.77, 12.85, 47.22], [2.16, 8.77, 46.51], [4.01, 7.39, 45.82], [1.07, 12.2, 45.1], [-2.7, 12.72, 44.81], [0.93, 9.69, 44.31], [3.18, 5.48, 44.16], [-0.54, 13.47, 43.44], [1.06, 7.2, 41.19], [5.23, 6.33, 40.49], [-0.42, 10.98, 40.33], [3.22, 7.95, 39.84], [2.08, 11.43, 39.52], [-3.52, 13.3, 38.82], [-1.66, 11.93, 38.14], [3.29, 7.88, 37.43], [2.15, 11.37, 37.11], [3.15, 5.38, 36.62], [0.13, 12.99, 36.47], [1.68, 9.16, 35.76], [-1.99, 14.71, 33.51], [-0.45, 10.88, 32.81], [1.79, 6.68, 32.66], [-2.46, 12.5, 32.15], [4.28, 7.11, 31.86], [1.32, 11.95, 31.13], [0.54, 7.57, 30.46], [-2.41, 12.41, 29.72], [4.32, 7.02, 29.43], [0.08, 12.84, 28.89], [2.33, 8.68, 28.82], [3.84, 4.8, 28.08]], "largest_force_eV_per_A": 0.027}, "run_times": ["structure search with the learned potential PET-MAD and D3 (220 atoms): 300 s on 16 vCPUs (Intel Xeon).", "r²SCAN+rVV10 potentials and edges of a bulk crystal in our DFT code (4 atoms): 9 s on 16 vCPUs (AMD EPYC).", "HSE06 band edges of a bulk crystal in our DFT code (4 atoms): 22 s on 16 vCPUs (AMD EPYC).", "r²SCAN+rVV10 potentials and edges of a bulk crystal in our DFT code (12 atoms): 12 s on 16 vCPUs (Intel Xeon).", "HSE06 band edges of a bulk crystal in our DFT code (12 atoms): 23 s on 16 vCPUs (Intel Xeon).", "r²SCAN+rVV10 relaxation of a slab in our DFT code (220 atoms): 3,271 s on 60 vCPUs (Intel Xeon).", "r²SCAN+rVV10 single point of a slab in our DFT code (220 atoms): 974 s on 60 vCPUs (Intel Xeon).", "r²SCAN+rVV10 relaxation of a slab in our DFT code (112 atoms): 837 s on 16 vCPUs (Intel Xeon).", "r²SCAN+rVV10 single point of a slab in our DFT code (112 atoms): 251 s on 16 vCPUs (Intel Xeon).", "r²SCAN+rVV10 relaxation of a slab in our DFT code (108 atoms): 346 s on 16 vCPUs (Intel Xeon).", "r²SCAN+rVV10 single point of a slab in our DFT code (108 atoms): 135 s on 16 vCPUs (Intel Xeon)."]}